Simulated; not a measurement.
{"material": "I-4 ZnAl₂Te₄(100) on F-43m InP(100)", "family": "junctions of semiconductors and insulators", "design": {"substrate": "InP", "film": "ZnAl2Te4", "fit": 1}, "method": "One abrupt interface between two stoichiometric slabs in vacuum, at 0 K, with the film strained to the substrate. Indices are on the axes of each space group's standard setting. Each crystal was relaxed beforehand in r²SCAN+rVV10 in VASP. The learned potential PET-MAD ranked its faces and endings, and with D3 chose the arrangement, and but for magnetic metals and some other magnets set the film's thinning and inner displacements and each slab's far face, which DFT holds as they are. r²SCAN+rVV10 in our DFT code (PAW, 480 eV, dipole correction) relaxed up to 6 Å on each side of the interface, and the same atoms of each slab alone, for up to three pairs of endings. The values are those of the pair with the highest work of separation less the cost of its two cuts, which is the potential's less what the bare slabs gain in DFT. Band edges are those of the unstrained bulk crystals in HSE06, plus any spin–orbit shift from r²SCAN in VASP, lined up by the atoms' potentials in each slab's middle, and followed to the interface along any field there.", "check_against_measurements": {"summary": "The valence offsets were compared with published measurements on 103 pairs, whatever face was measured, and the conduction offsets on 40, many of them derived from measured gaps. They were 0.91 and 0.93 eV off (root mean square). Half of the valence offsets were within 0.38 eV, but 19 missed by over 1 eV, and the worst by 3.9 eV. Sorted afterwards, those with a face that is said to be made neutral by a partly filled plane, or with a warning of a field, did no better than predicting no change, and those with a gap of over 6 eV were about 1.2 eV off. The work and the dipole are unchecked. About a fifth of the library was added after this comparison: most of its magnets, ordered alloys and semimetals, every crystal of over 24 atoms, and those with Pr, Nd or a noble gas.", "properties": {"valence offset": {"bar": "missed, with a mean error in a change of 0.92 eV, against a bar of 0.35 and 1.76 for predicting no change", "least_change_taken_as_resolved": "0.95 eV"}, "conduction offset": {"bar": "missed, with a mean error in a change of 0.70 eV, against a bar of 0.35 and 1.42 for predicting no change", "least_change_taken_as_resolved": "0.95 eV"}}}, "known_limit": "Our DFT code often warns that a k-mesh, which is shifted off Γ, lacks the crystal's symmetry. For 107 bulk crystals with that warning, the HSE06 gaps were within 0.1 eV of VASP's. Its effect on the slabs is untested.", "warnings": ["Nothing tests how far the two crystals would react in time, or whether this interface could be grown. Other faces, endings or oxygen contents can give very different values."], "caution": "Some of these results are doubtful; see the notes after them.", "substrate": {"formula": "InP", "space_group": "F-43m", "lattice_lengths_A": [5.886, 5.886, 5.886], "face": "(100)", "cells_in_the_ending": 2, "outer_planes_before_relaxing": "P, In₂ at 1.5 Å, P₂ at 2.9 Å", "on_the_relaxed_bare_face": "each element's outermost atom lies at a depth of 0.0 Å for P and 1.4 Å for In", "hse06_gap_eV": 1.38, "r2scan_rvv10_gap_without_spin_orbit_coupling_eV": 1.06, "spin_orbit_coupling_included": true, "bare_ionisation_energy_eV": 5.64, "bare_electron_affinity_eV": 4.26}, "film": {"formula": "ZnAl2Te4", "space_group": "I-4", "lattice_lengths_A": [6.006, 6.006, 11.836], "face": "(100)", "cells_in_the_ending": 1, "outer_planes_before_relaxing": "Te₂, ZnAl₂ at 1.6 Å (the cut goes through a plane of Te₄, and leaves it partly filled, with Te₂)", "on_the_relaxed_bare_face": "each element's outermost atom lies at a depth of 0.0 Å for Te, 1.5 Å for Al and 2.0 Å for Zn", "note": "The lattice lengths are the unstrained crystal's, and the bare levels the strained film's.", "hse06_gap_eV": 2.2, "r2scan_rvv10_gap_without_spin_orbit_coupling_eV": 2.06, "spin_orbit_coupling_included": true, "bare_ionisation_energy_eV": 6.08, "bare_electron_affinity_eV": 3.88}, "fit": "1 cell of ZnAl₂Te₄(100) on 4 of InP(100), with [010] along [001], in 69.3 Å² and 106 atoms; the film is strained by −0.5% and −2.0% in the plane and +1.3% along its normal", "values": {"valence_offset_eV": -0.24, "conduction_offset_eV": 0.58, "work_of_separation_J_per_m2": 0.75, "shortest_distance_across_A": 2.27, "interface_dipole_eV": 0.2, "alignment": "straddling (type I), with the lower conduction edge in InP and the higher valence edge in InP"}, "standard_errors": {}, "definitions": {"valence_offset_eV": "The film's valence edge less the substrate's.", "conduction_offset_eV": "The film's conduction edge less the substrate's.", "work_of_separation_J_per_m2": "The energy to part the interface into two relaxed slabs, with the film still strained.", "shortest_distance_across_A": "The shortest distance between an atom of the substrate and one of the film.", "interface_dipole_eV": "How far joining raises the film's levels against the substrate's, from where a common vacuum level puts them."}, "search": ["the learned potential PET-MAD, with D3's dispersion, relaxed 32 placings of 2 pairs of endings, and has a work of separation of 0.76 J/m² for this one", "InP(100) is made neutral by a partly filled outer plane, and ends, before relaxing and in 2 cells of its face, in P, In₂ at 1.5 Å, P₂ at 2.9 Å", "ZnAl₂Te₄ ends, before relaxing and in one cell of its face, in Te₂, ZnAl₂ at 1.6 Å (the cut goes through a plane of Te₄, and leaves it partly filled, with Te₂)"], "other_endings": ["in the same DFT with InP ending in In, P₂ at 1.5 Å, In₂ at 2.9 Å, which ranks 0.11 J/m² behind: valence offset −1.65 eV, conduction offset −0.83 eV, dipole −0.71 eV and work of separation 0.30 J/m², with a bare ionisation energy of 5.14 eV for InP and Te–In nearest across (its joined cell's furthest atom, of In, moved 1.18 Å)"], "bonding": "shortest distance across 2.27 Å (Zn–P, the film's atom first); contacts within 1.17 times their covalent radii and 0.7 Å of both atoms' shortest: Zn–P 1.4 per nm² at 2.27 Å, Al–P 1.4 per nm² at 2.32 Å, Te–P 1.4 per nm² at 2.52 Å, Te–In 2.9 per nm² at 2.77–2.89 Å", "structure": {"cell_A": [[4.162, 4.162, 0.0], [-8.324, 8.324, 0.0], [0.0, 0.0, 56.0]], "symbols": "P In In P P In In P P In In P P In In P P In In P P In In P P In In P P In In P P In In P P In In P P In In P P In In P P In In P P In In P P In In P P In In P Te Te Zn Al Al Te Te Te Te Zn Al Al Te Te Te Te Zn Al Al Te Te Te Te Zn Al Al Te Te Te Te Zn Al Al Te Te Te Te Zn Al Al Te Te", "substrate_atoms": 64, "positions_from_the_learned_potential_A": [[0.0, 6.19, 6.64], [-5.77, 10.41, 8.47], [1.6, 6.25, 8.48], [-2.09, 4.17, 9.88], [2.08, 4.17, 9.88], [-0.0, 0.02, 11.37], [-0.0, 4.14, 11.37], [-0.0, 6.24, 12.84], [0.0, 2.08, 12.84], [2.08, 2.08, 14.31], [-2.08, 2.08, 14.31], [-2.08, 4.16, 15.78], [2.08, 4.16, 15.78], [-0.0, 0.0, 17.25], [0.0, 4.16, 17.25], [-0.0, 6.24, 18.72], [0.0, 2.08, 18.72], [2.08, 2.08, 20.2], [-2.08, 2.08, 20.2], [-2.08, 4.16, 21.67], [2.08, 4.16, 21.67], [-0.0, 0.0, 23.14], [0.0, 4.16, 23.14], [0.0, 6.24, 24.61], [0.0, 2.08, 24.61], [2.07, 2.13, 26.12], [2.06, 6.22, 26.13], [-1.96, 4.12, 27.6], [2.03, 4.16, 27.72], [0.05, 0.15, 29.03], [-0.0, 4.07, 29.36], [-0.09, 1.89, 30.83], [-4.16, 10.35, 6.64], [-1.61, 6.25, 8.47], [-2.56, 10.41, 8.48], [-6.25, 8.33, 9.88], [-2.08, 8.33, 9.88], [-4.17, 4.19, 11.37], [-4.16, 8.3, 11.37], [-4.16, 10.41, 12.84], [-4.16, 6.24, 12.84], [-2.08, 6.24, 14.31], [-2.08, 10.41, 14.31], [-6.24, 8.32, 15.78], [-2.08, 8.32, 15.78], [-4.16, 4.16, 17.25], [-4.16, 8.32, 17.25], [-4.16, 10.41, 18.72], [-4.16, 6.24, 18.72], [-2.08, 6.24, 20.2], [-2.08, 10.41, 20.2], [-6.24, 8.32, 21.67], [-2.08, 8.32, 21.67], [-4.16, 4.16, 23.14], [-4.16, 8.32, 23.14], [-4.16, 10.41, 24.61], [-4.16, 6.24, 24.61], [-2.03, 6.2, 26.07], [-6.28, 6.28, 26.03], [-6.25, 8.33, 27.53], [-2.06, 8.35, 27.43], [-4.13, 4.95, 28.63], [-4.09, 7.72, 28.82], [-1.26, 6.01, 30.61], [0.19, 1.26, 49.36], [-0.03, 5.46, 49.27], [-4.15, 12.3, 47.32], [0.11, 6.91, 47.24], [0.1, 3.29, 47.84], [-2.17, 7.55, 46.21], [-6.03, 7.51, 46.17], [-1.89, 3.23, 45.99], [2.03, 3.47, 45.98], [-2.02, 5.44, 44.56], [-6.16, 9.6, 44.57], [-2.01, 9.61, 44.55], [-0.05, 1.28, 43.13], [0.21, 5.44, 43.11], [-4.1, 9.46, 42.98], [-4.09, 5.56, 42.96], [-4.08, 11.68, 41.53], [0.07, 7.52, 41.53], [0.07, 3.35, 41.52], [-2.13, 7.53, 40.09], [-6.04, 7.52, 40.07], [-2.02, 3.22, 39.94], [2.15, 3.47, 39.92], [-2.0, 5.43, 38.48], [-6.17, 9.6, 38.48], [-2.01, 9.59, 38.48], [-0.05, 1.28, 37.05], [0.21, 5.44, 37.03], [-4.1, 9.46, 36.89], [-4.09, 5.56, 36.87], [-4.05, 11.67, 35.37], [0.03, 7.53, 35.48], [0.12, 3.34, 35.47], [-2.32, 7.52, 34.25], [-6.1, 7.62, 33.66], [-2.0, 3.16, 33.94], [2.12, 3.49, 33.78], [-1.73, 5.43, 32.75], [-6.49, 9.8, 32.08], [-2.11, 9.43, 32.42], [-4.13, 9.88, 30.72], [-0.06, 8.14, 31.21]], "relaxed_positions_A": [[0.0, 6.19, 6.64], [-5.77, 10.41, 8.47], [1.6, 6.25, 8.48], [-2.09, 4.17, 9.88], [2.08, 4.17, 9.88], [-0.0, 0.02, 11.37], [-0.0, 4.14, 11.37], [0.0, 6.24, 12.84], [0.0, 2.08, 12.84], [2.08, 2.08, 14.31], [-2.08, 2.08, 14.31], [-2.08, 4.16, 15.78], [2.08, 4.16, 15.78], [0.0, 0.0, 17.25], [0.0, 4.16, 17.25], [0.0, 6.24, 18.72], [0.0, 2.08, 18.72], [2.08, 2.08, 20.2], [-2.08, 2.08, 20.2], [-2.08, 4.16, 21.67], [2.08, 4.16, 21.67], [0.0, 0.0, 23.14], [0.0, 4.16, 23.14], [0.0, 6.24, 24.61], [0.0, 2.08, 24.61], [2.07, 2.14, 26.11], [2.07, 6.23, 26.12], [-1.95, 4.13, 27.61], [2.03, 4.17, 27.71], [0.04, 0.18, 29.01], [0.02, 4.07, 29.38], [-0.11, 1.89, 30.84], [-4.16, 10.35, 6.64], [-1.61, 6.25, 8.47], [-2.56, 10.41, 8.48], [-6.25, 8.33, 9.88], [-2.08, 8.33, 9.88], [-4.17, 4.19, 11.37], [-4.16, 8.3, 11.37], [-4.16, 10.41, 12.84], [-4.16, 6.24, 12.84], [-2.08, 6.24, 14.31], [-2.08, 10.41, 14.31], [-6.24, 8.32, 15.78], [-2.08, 8.32, 15.78], [-4.16, 4.16, 17.25], [-4.16, 8.32, 17.25], [-4.16, 10.41, 18.72], [-4.16, 6.24, 18.72], [-2.08, 6.24, 20.2], [-2.08, 10.41, 20.2], [-6.24, 8.32, 21.67], [-2.08, 8.32, 21.67], [-4.16, 4.16, 23.14], [-4.16, 8.32, 23.14], [-4.16, 10.41, 24.61], [-4.16, 6.24, 24.61], [-2.02, 6.2, 26.08], [-6.28, 6.27, 26.03], [-6.26, 8.34, 27.52], [-2.05, 8.34, 27.45], [-4.12, 4.95, 28.63], [-4.12, 7.72, 28.8], [-1.25, 6.02, 30.62], [0.19, 1.24, 49.38], [-0.03, 5.44, 49.29], [-4.14, 12.29, 47.34], [0.11, 6.89, 47.26], [0.1, 3.27, 47.86], [-2.16, 7.53, 46.23], [-6.03, 7.5, 46.2], [-1.88, 3.21, 46.01], [2.03, 3.46, 46.01], [-2.02, 5.42, 44.58], [-6.16, 9.58, 44.59], [-2.01, 9.59, 44.58], [-0.05, 1.27, 43.16], [0.21, 5.42, 43.13], [-4.1, 9.45, 43.0], [-4.09, 5.54, 42.98], [-4.08, 11.66, 41.55], [0.07, 7.5, 41.55], [0.07, 3.33, 41.54], [-2.13, 7.51, 40.11], [-6.03, 7.5, 40.09], [-2.02, 3.2, 39.96], [2.15, 3.46, 39.94], [-2.0, 5.42, 38.51], [-6.17, 9.58, 38.51], [-2.01, 9.58, 38.5], [-0.05, 1.27, 37.07], [0.21, 5.42, 37.05], [-4.1, 9.45, 36.91], [-4.09, 5.54, 36.9], [-4.04, 11.66, 35.38], [0.04, 7.51, 35.48], [0.13, 3.32, 35.48], [-2.31, 7.52, 34.26], [-6.1, 7.59, 33.66], [-1.98, 3.14, 33.95], [2.13, 3.47, 33.79], [-1.69, 5.42, 32.76], [-6.51, 9.78, 32.08], [-2.12, 9.41, 32.41], [-4.14, 9.88, 30.73], [-0.05, 8.15, 31.22]], "largest_force_eV_per_A": 0.023}, "notes_on_the_results": {"warnings": ["Alone, the slab of InP has states deep in its gap, as a face that isn't fully reconstructed does. Its bare levels, the dipole and the work may therefore be far from a real surface's, and so may the line-up where the crystals hardly bond.", "ZnAl₂Te₄'s bare levels, and so the dipole, are those of its partly filled plane, and may be far from a real surface's. So may the line-up, where the crystals hardly bond.", "The joined cell has rearranged, moving an atom of P in InP by 2.9 Å and an atom of Te in ZnAl₂Te₄ by 1.6 Å, and another search could end elsewhere.", "The crystals have begun to react or mix, and the values include that. These atoms have lost at least half of their shortest bonds to their own crystal, and are bonded to the other: 1 P of InP (from In to Zn).", "Alone, the slab of InP has rearranged, moving an atom of P by 4.2 Å. Its bare levels are that slab's, and the work is measured against it.", "In the joined cell, through much of the slab of ZnAl₂Te₄, some distances between neighbours have changed by about 0.4 Å beyond any strain, so it may no longer have the structure that is named."]}, "run_times": ["structure search with the learned potential PET-MAD and D3 (106 atoms): 229 s on 16 vCPUs (AMD EPYC).", "r²SCAN+rVV10 potentials and edges of a bulk crystal in our DFT code, 2 runs (2 to 7 atoms): 11 to 13 s each on 16 vCPUs (Intel Xeon).", "HSE06 band edges of a bulk crystal in our DFT code, 2 runs (2 to 7 atoms): 9 to 19 s each on 16 vCPUs (AMD EPYC, Intel Xeon).", "r²SCAN+rVV10 relaxation of a slab in our DFT code, 5 runs (42 to 106 atoms): 81 to 455 s each on 16 vCPUs (AMD EPYC).", "r²SCAN+rVV10 single point of a slab in our DFT code, 5 runs (42 to 106 atoms): 28 to 156 s each on 16 vCPUs (AMD EPYC)."]}